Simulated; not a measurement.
{"formula": "La5Pt4AuAl15", "space_group": "I4mm", "property": "plasma frequency and Fermi velocity", "method": {"name": "r²SCAN", "program": "The DFT code and BoltzTraP2 26.3.1", "known_error": "In our tests on 28 metals, its plasma frequencies missed the measured ones by 13% in the median and were mostly too high, most of all in the magnets Fe and FeSn, at 1.7 and 2.6 times the measured."}, "notes": ["BoltzTraP2 interpolated the bands from 794 irreducible k-points. The sums over the Fermi surface are at 300 K, without spin–orbit coupling. The plasma frequency is Drude's, unscreened. All electrons are taken to have one mean free path λ, which isn't calculated. Correlations that make electrons heavier are left out."], "structure": {"cell": {"a": 4.362, "c": 53.88}, "sites": [["La", "2a", 0, 0, 0], ["La", "2a", 0, 0, 0.1988], ["La", "2a", 0, 0, 0.3979], ["La", "2a", 0, 0, 0.5994], ["La", "2a", 0, 0, 0.7987], ["Pt", "2a", 0, 0, 0.0712], ["Pt", "2a", 0, 0, 0.2704], ["Pt", "2a", 0, 0, 0.6709], ["Pt", "2a", 0, 0, 0.8701], ["Au", "2a", 0, 0, 0.4714], ["Al", "2a", 0, 0, 0.1169], ["Al", "2a", 0, 0, 0.3161], ["Al", "2a", 0, 0, 0.5182], ["Al", "2a", 0, 0, 0.7166], ["Al", "2a", 0, 0, 0.9157], ["Al", "4b", 0, 0.5, 0.0486], ["Al", "4b", 0, 0.5, 0.1482], ["Al", "4b", 0, 0.5, 0.2478], ["Al", "4b", 0, 0.5, 0.3474], ["Al", "4b", 0, 0.5, 0.4466]], "relaxed_in": "r²SCAN", "starting_structure": "a guess, made by putting other elements into another crystal's structure, and relaxing or resizing it with learned potentials"}, "values": {"plasma_frequency_eV": 3.82, "rms_fermi_velocity_1e5_m_per_s": 5.08, "resistivity_times_mean_free_path_1e-16_ohm_m2": 18.0, "lowest_plasma_frequency_eV": 2.81, "highest_plasma_frequency_eV": 4.24, "resistivity_times_mean_free_path_along_best_axis_1e-16_ohm_m2": 15.1, "resistivity_times_mean_free_path_along_worst_axis_1e-16_ohm_m2": 29.6}, "ground_state": {"method": "r²SCAN", "program": "dft", "energy_above_hull_meV_per_atom": 0, "magnetic_order": "none"}, "notes_on_the_results": {"notes": ["The plasma frequency is 4.24 eV in the ab plane and 2.81 along c, with a root mean square of 3.82. On their own k-mesh, these sums have 0.44 states per eV and atom at the Fermi level.", "The resistivity times λ is 15.1 × 10⁻¹⁶ Ω m² in the ab plane and 29.6 along c, with a harmonic mean of 18.0."]}, "run_times": {"this_property": ["r²SCAN single point with band energies, 9 runs (25 atoms, 81 k-points): from 20 s (bands at 28 k-points) to 3.0 min (bands at 320 k-points) on 16 vCPUs (AMD EPYC), summing to 16 min.", "BoltzTraP2, band interpolation and Boltzmann transport, 5 runs (25 atoms, 13 bands): from 3 s (28 irreducible k-points) to 6 s (794 irreducible k-points) on 4 vCPUs (AMD EPYC), summing to 23 s.", "Together these used 4.4 vCPU-hours."]}}